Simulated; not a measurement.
{"series": "Co clusters on Ag(111)", "what_changes": "the number of atoms", "about": "These values are gathered from the members' own records, and the series may have further members that aren't given here. A pair of members is compared in the methods that have both. The methods disagree on it if two put it in opposite orders, each by more than any stated margin, and it's otherwise too close to tell if one is within that margin. Signs are counted likewise. A percentage is null where the mean size is within the margin. Agreement between methods doesn't show that they're right.", "quantities": [{"quantity": "binding of the last atom, against a lone adatom, in eV", "methods_and_checks": ["Slab DFT in our DFT code, on the lowest flat and heaped clusters that a search with learned potentials and DFT found. Each semilocal method relaxed those, and any hybrid's or VASP's values are single points. A positive binding is a gain. One that breaks or much stretches a bond of the slab counts as reacted, and is used only where no other was found, or where most clusters react. A cluster is heaped if an atom sits on top of others, or stands over 1.2 Å above one and clearly further from the slab, so an upright one counts. Any other is called flat, and can be tilted, puckered or even three-dimensional. Either may be a saddle. This method missed our own marks against measurements. In r²SCAN+rVV10, dimers' binding on metals had a median error of 47% (0.09 eV; always guessing the measured median gives 34%), too strong in 6 of 14, with the right sign in 10 of 11 changes over 0.1 eV. Lone atoms' binding, nearly all on metals, had a median error of 26% (0.53 eV; always guessing the measured median gives 15%), too strong in 21 of 26, with the right sign in 48 of 62 changes over 0.1 eV. Whether the flat cluster of six is the lower gave the observed wetting in 50 of 59 pairs, and wrongly said 'wets' in 9 and 'does not wet' in 0, while guessing that metals alone are wetted gets 50. No nitride, silica or passivated face was among these. The search can miss a form's lowest cluster, and the slab, its mesh or a sheet's cell can be too small. A search of twice the effort from another seed, on 25 random pairs whose surface mostly stays intact, ended over 0.1 eV lower for 8 of 129 structures and as much higher for 1 (by at most 1.2 eV, or 11% of that one's binding against free atoms). It found 6 forms that the first hadn't, and missed 3. With a denser mesh (and a metal one layer thicker) or a wider sheet, the binding per atom of 12 clusters of four against free atoms moved by at most 0.09 eV (2%). Heaped less flat moved by at most 0.11 eV (10% of its mean size), but for one case whose new search missed the lowest heap, by 2.0 eV."], "members": [{"member": "2 atoms", "r²SCAN+rVV10": 0.44, "RPBE": 0.69}, {"member": "3 atoms", "r²SCAN+rVV10": 0.93, "RPBE": 1.22}, {"member": "4 atoms", "r²SCAN+rVV10": 1.03, "RPBE": 1.33}, {"member": "5 atoms", "r²SCAN+rVV10": 1.04, "RPBE": 1.61}, {"member": "6 atoms", "r²SCAN+rVV10": 1.16, "RPBE": 1.28}], "agreement": {"margin": 0.05, "RPBE against r²SCAN+rVV10": {"on_each_member's_sign": {"agree": 5, "disagree": 0}, "on_each_pair's_order": {"agree": 7, "disagree": 1, "too_close_to_tell": 2}, "mean_difference": 0.306, "mean_absolute_difference_as_percent_of_the_mean_size": 33.3, "mean_absolute_difference_in_changes_between_members_as_percent_of_their_mean_size": 61.3}}}, {"quantity": "energy per atom over the bulk metal, in eV", "methods_and_checks": ["Slab DFT in our DFT code, on the lowest flat and heaped clusters that a search with learned potentials and DFT found. Each semilocal method relaxed those, and any hybrid's or VASP's values are single points. A positive binding is a gain. One that breaks or much stretches a bond of the slab counts as reacted, and is used only where no other was found, or where most clusters react. A cluster is heaped if an atom sits on top of others, or stands over 1.2 Å above one and clearly further from the slab, so an upright one counts. Any other is called flat, and can be tilted, puckered or even three-dimensional. Either may be a saddle. This method missed our own marks against measurements. In r²SCAN+rVV10, dimers' binding on metals had a median error of 47% (0.09 eV; always guessing the measured median gives 34%), too strong in 6 of 14, with the right sign in 10 of 11 changes over 0.1 eV. Lone atoms' binding, nearly all on metals, had a median error of 26% (0.53 eV; always guessing the measured median gives 15%), too strong in 21 of 26, with the right sign in 48 of 62 changes over 0.1 eV. Whether the flat cluster of six is the lower gave the observed wetting in 50 of 59 pairs, and wrongly said 'wets' in 9 and 'does not wet' in 0, while guessing that metals alone are wetted gets 50. No nitride, silica or passivated face was among these. The search can miss a form's lowest cluster, and the slab, its mesh or a sheet's cell can be too small. A search of twice the effort from another seed, on 25 random pairs whose surface mostly stays intact, ended over 0.1 eV lower for 8 of 129 structures and as much higher for 1 (by at most 1.2 eV, or 11% of that one's binding against free atoms). It found 6 forms that the first hadn't, and missed 3. With a denser mesh (and a metal one layer thicker) or a wider sheet, the binding per atom of 12 clusters of four against free atoms moved by at most 0.09 eV (2%). Heaped less flat moved by at most 0.11 eV (10% of its mean size), but for one case whose new search missed the lowest heap, by 2.0 eV."], "members": [{"member": "2 atoms", "r²SCAN+rVV10": 2.07, "RPBE": 2.13}, {"member": "3 atoms", "r²SCAN+rVV10": 1.83, "RPBE": 1.84}, {"member": "4 atoms", "r²SCAN+rVV10": 1.69, "RPBE": 1.67}, {"member": "5 atoms", "r²SCAN+rVV10": 1.6, "RPBE": 1.51}, {"member": "6 atoms", "r²SCAN+rVV10": 1.52, "RPBE": 1.45}], "agreement": {"margin": 0.04, "RPBE against r²SCAN+rVV10": {"on_each_member's_sign": {"agree": 5, "disagree": 0}, "on_each_pair's_order": {"agree": 10, "disagree": 0}, "mean_difference": -0.022, "mean_absolute_difference_as_percent_of_the_mean_size": 2.9, "mean_absolute_difference_in_changes_between_members_as_percent_of_their_mean_size": 28.6}}}, {"quantity": "heaped less flat, for the whole cluster (positive if flat is lower), in eV", "methods_and_checks": ["Slab DFT in our DFT code, on the lowest flat and heaped clusters that a search with learned potentials and DFT found. Each semilocal method relaxed those, and any hybrid's or VASP's values are single points. A positive binding is a gain. One that breaks or much stretches a bond of the slab counts as reacted, and is used only where no other was found, or where most clusters react. A cluster is heaped if an atom sits on top of others, or stands over 1.2 Å above one and clearly further from the slab, so an upright one counts. Any other is called flat, and can be tilted, puckered or even three-dimensional. Either may be a saddle. This method missed our own marks against measurements. In r²SCAN+rVV10, dimers' binding on metals had a median error of 47% (0.09 eV; always guessing the measured median gives 34%), too strong in 6 of 14, with the right sign in 10 of 11 changes over 0.1 eV. Lone atoms' binding, nearly all on metals, had a median error of 26% (0.53 eV; always guessing the measured median gives 15%), too strong in 21 of 26, with the right sign in 48 of 62 changes over 0.1 eV. Whether the flat cluster of six is the lower gave the observed wetting in 50 of 59 pairs, and wrongly said 'wets' in 9 and 'does not wet' in 0, while guessing that metals alone are wetted gets 50. No nitride, silica or passivated face was among these. The search can miss a form's lowest cluster, and the slab, its mesh or a sheet's cell can be too small. A search of twice the effort from another seed, on 25 random pairs whose surface mostly stays intact, ended over 0.1 eV lower for 8 of 129 structures and as much higher for 1 (by at most 1.2 eV, or 11% of that one's binding against free atoms). It found 6 forms that the first hadn't, and missed 3. With a denser mesh (and a metal one layer thicker) or a wider sheet, the binding per atom of 12 clusters of four against free atoms moved by at most 0.09 eV (2%). Heaped less flat moved by at most 0.11 eV (10% of its mean size), but for one case whose new search missed the lowest heap, by 2.0 eV."], "members": [{"member": "4 atoms", "r²SCAN+rVV10": 0.37, "RPBE": 0.09}, {"member": "5 atoms", "r²SCAN+rVV10": -0.04, "RPBE": -0.39}, {"member": "6 atoms", "r²SCAN+rVV10": -0.09, "RPBE": -0.35}], "agreement": {"margin": 0.05, "RPBE against r²SCAN+rVV10": {"on_each_member's_sign": {"agree": 2, "disagree": 0, "too_close_to_tell": 1}, "on_each_pair's_order": {"agree": 2, "disagree": 0, "too_close_to_tell": 1}, "mean_difference": -0.297, "mean_absolute_difference_as_percent_of_the_mean_size": 178.0, "mean_absolute_difference_in_changes_between_members_as_percent_of_their_mean_size": 19.6}}}]}